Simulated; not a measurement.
{"formula": "Cd2Pt3O8", "space_group": "R-3m", "property": "Bader charges", "method": {"name": "r²SCAN, with Bader's analysis of the density", "program": "our DFT code", "known_error": "In our tests on over 100 crystals, our DFT code's and VASP's mean charges of an element differed by 0.01 e in the median, and by about 0.3 e at most, in perchlorates, where our DFT code's match a calculation with all the electrons."}, "notes": ["Sites are numbered by element in the order of the structure's list, and are given only where an element's atoms differ by 0.05 e or more.", "A Bader charge is not an oxidation state: in a salt it's usually smaller, and in an alloy it also counts how the atoms share the space.", "Our own script averages the atoms' charges, and gives any maximum of the density on a bond between two like atoms of a non-metal or metalloid to those atoms.", "The values leave out spin–orbit coupling.", "The remaining notes are on the crystal's structure and ground state.", "The gap of an oxide of Zn, Cd, In or tetravalent Sn in r²SCAN is often half the real one."], "values": {"mean_charges_e": {"Cd": 1.36, "Pt": 1.6, "O": -0.94}, "charges_of_unlike_sites_e": {"O1": -0.83, "O2": -0.98}, "mean_basin_volumes_Å3": {"Cd": 16.1, "Pt": 13.1, "O": 12.0}}, "structure": {"cell": {"a": 6.175, "c": 15.235}, "sites": [["Cd", "6c", 0, 0, 0.3571], ["Pt", "9d", 0.5, 0, 0.5], ["O", "6c", 0, 0, 0.1034], ["O", "18h", 0.1481, 0.8519, 0.2394]], "relaxed_in": "r²SCAN", "starting_structure": "a guess, made by putting other elements into another crystal's structure, and relaxing or resizing it with learned potentials"}, "ground_state": {"method": "r²SCAN", "program": "our DFT code", "energy_above_hull_meV_per_atom": 0, "magnetic_order": "none"}, "run_times": {"this_property": ["Our DFT code, r²SCAN single point with Bader charges (13 atoms, 6×6×6 k-mesh): 19 s on 4 vCPUs (Intel Xeon)."]}}